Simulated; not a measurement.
{"property": "binding of a point defect to a dislocation", "host": "W", "host_structure": "bcc", "dislocation": "⟨100⟩ edge dislocation", "burgers_vector": "⟨100⟩, 3.15 Å long", "line": "⟨011⟩", "glide_plane": "{011}", "defect": "P in place of W", "series": ["Substitutes for W, and its vacancy, at the ⟨100⟩ edge dislocation in W, by defect", "P in place of W at the dislocations of W, by dislocation", "Substitutional P at the ⟨100⟩ edge dislocation in bcc elements, by host"], "definition": "The defect's energy in the perfect crystal less that at its best place found at the core, each over the same cell without it, so that a positive value means attraction. The defect is defined by the atoms added and removed, and may take any shape.", "cell": "A periodic cell of 588 atoms, 8.9 Å long along the line, has two straight dislocations of opposite sign. Each lies 20 Å from the nearest other, and the cell was strained to cancel its mean normal stresses across the line, which leaves shear stresses of up to 0.7 GPa. One dislocation takes the defect.", "method": "Plane-wave PAW DFT in our DFT code, at 0 K, with no vibrations or spin–orbit coupling. Every run has a cutoff of 330 eV (the middle of its fade, and below the program's default for many elements), with our DFT code's larger frozen core for W, and Gaussian smearing of 0.25 eV. PBEsol relaxed the structures, at its own lattice. The values in r²SCAN and RPBE are single points on those, scaled to each one's own volume. Each supercell's energy follows our DFT code's search for lower electronic states, magnetic ones included. The reference is a perfect supercell of 252 atoms with the same length along the line. Forces are under 0.02 eV/Å, with the atoms over 11 Å across the line from the defect held, on a 1×1×2 k-mesh that is shifted by a quarter step. Half-shifted meshes of 2×2×7 and 3×3×7 in the two cells, run from the same moments with no new search, change PBEsol's binding by -0.04 eV, which is added to each method's value. They also decide between places within 0.08 eV.", "search": "At the core the learned potential PET-MAD made 47 relaxations, from unlike sites and from random leaps. DFT relaxed 4 structures: the lowest of those and some sites picked for their strain or bonding. The perfect crystal was searched likewise, with 1 in DFT.", "known_errors": "This kind of calculation narrowly missed its check against measurements. r²SCAN gave 9 of 13 bindings within a factor of 1.5 (median error 18%), while H in Al, N in Fe, O in Ta and Ag in Al were 36 to 70% too weak. Differences between like cases had 13 of 16 signs right, but a median error of 53%, where 50% was allowed. That covers only the hosts Al, Fe, Ni, Cu, Ag, Ta and W. In a test with embedded-atom potentials, this cell bound a vacancy 3% more strongly in W and 0% more strongly in Fe than a cell over twice as wide. In 5 DFT repeats, a line at least half as long again changed the binding by 0.015 eV (3%) on average. In 11 random cases, a search twice as wide and from another seed changed none by over 0.03 eV (3%). On nine bindings in Al, Cu, Mo and W, eight of them in smaller cells, r²SCAN in VASP differed by 0.012 eV (2%) on average, and by at most 0.035 eV (9%). On 27 in Al, Nb and Ta it differed by 0.029 eV (4%) on average, and most for Fe, whose moments differed too: by 0.12 eV (14%) in Ta, and by 0.23 eV in Nb, where our DFT code found no binding. In 58 tests of r²SCAN, PBEsol and RPBE on small cells, these settings gave forces within 0.5% of those at 600 eV with the default cores.", "binding_energy_eV": {"PBEsol": 3.18, "r²SCAN": 3.46, "RPBE": 3.11}, "agreement": "All find attraction. They span 0.35 eV, or 11% of their mean size.", "by_place": {"about": "PBEsol's binding at each unlike place that it relaxed, on the relaxations' mesh, plus the finer meshes' change of the best place's binding. So the other rows can be 0.1 eV off.", "columns": ["x from the core's middle (Å)", "y", "the clean site's volume (% over the crystal's)", "nearest atoms", "binding (eV)"], "rows": [[0.8, -1.5, -5.7, "9 W at 2.44–2.77 Å", 3.18], [-0.7, -1.4, 0.9, "9 W at 2.50–2.80 Å", 2.79], [0.8, 2.0, 24.5, "5 W at 2.36–2.54 Å", 2.01], [16.0, -0.6, -0.1, "14 W at 2.69–3.19 Å", 0.0, "between the dislocations"]]}, "structures_in_PBEsol": {"about": "Of the main states. Atoms are given in Å from the guest, with z along the line, and at the core y normal to {011}. The crystal's nearest neighbours are 2.73 Å apart. A Löwdin charge depends on its basis, and suits only a comparison of the two places.", "clean_core": {"atoms_unlike_the_crystal's_by_common_neighbour_analysis_in_4.46_ang_of_line": {"other": 10}}, "at_the_core": {"ang_from_the_core's_middle": 1.7, "side": "the extra half-plane's (compressed)", "clean_site's_Voronoi_volume_percent_over_the_crystal's": -5.7, "nearest_atoms": "9 W at 2.44–2.77 Å", "ang_off_its_site": 0.06, "host_atoms_that_moved_over_0.3_bonds": 0, "Lowdin_charge_e": -0.04, "moment_added_to_the_cell_muB": 0.0, "atoms": ["P 0.00 0.00 0.00", "W 0.57 2.37 0.00", "W -1.45 -2.01 0.00", "W 1.48 -2.03 0.00", "W -1.32 0.26 -2.18", "W -1.32 0.26 2.18", "W 1.34 0.18 2.21", "W 1.34 0.18 -2.21", "W -2.70 0.46 0.00", "W 2.75 0.34 0.00", "W 0.02 -2.14 2.26", "W 0.02 -2.13 -2.26"]}, "in_the_perfect_crystal": {"nearest_atoms": "14 W at 2.71–3.17 Å", "ang_off_its_site": 0.0, "host_atoms_that_moved_over_0.3_bonds": 0, "Lowdin_charge_e": -0.12, "moment_added_to_the_cell_muB": 0.0, "atoms": ["P 0.00 0.00 0.00", "W -1.56 -2.21 0.00", "W -1.56 0.00 2.22", "W 1.57 2.21 0.00", "W -1.56 0.00 -2.22", "W 1.57 0.00 -2.22", "W 1.57 0.00 2.22", "W -1.57 2.22 0.00", "W 1.57 -2.22 0.00", "W 0.00 2.24 -2.24", "W 0.00 -2.24 2.24", "W -3.16 0.00 0.00", "W 0.00 -2.24 -2.24", "W 0.00 2.24 2.24", "W 3.17 0.00 0.00"]}}, "run_times": ["PBEsol relaxation of the host alone in the dipole's cell, with a search for lower electronic states, in our DFT code (588 atoms): 131 s on one H200.", "a search of a defect's sites and shapes, with the learned potential PET-MAD, 2 runs (252 to 588 atoms): 97 to 211 s each on 16 vCPUs (AMD EPYC).", "PBEsol relaxation of the defect in the dipole's cell, with a search for lower electronic states, in our DFT code, 4 runs (588 atoms): 116 to 130 s each on one H100.", "PBEsol single point of the host alone in the dipole's cell, on a finer mesh, in our DFT code (588 atoms): 66 s on one H200.", "PBEsol single point of the defect in the dipole's cell, on a finer mesh, in our DFT code (588 atoms): 74 s on one H100.", "r²SCAN single point of the defect in the dipole's cell, with a search for lower electronic states, in our DFT code (588 atoms): 176 s on one H100.", "r²SCAN single point of the host alone in the dipole's cell, with a search for lower electronic states, in our DFT code (588 atoms): 182 s on one H200.", "RPBE single point of the defect in the dipole's cell, with a search for lower electronic states, in our DFT code (588 atoms): 104 s on one H100.", "RPBE single point of the host alone in the dipole's cell, with a search for lower electronic states, in our DFT code (588 atoms): 100 s on one H200.", "PBEsol relaxation of the host alone in the perfect supercell, with a search for lower electronic states, in our DFT code (252 atoms): 553 s on 16 vCPUs (AMD EPYC).", "PBEsol relaxation of the defect in the perfect supercell, with a search for lower electronic states, in our DFT code (252 atoms): 32 s on one H100.", "PBEsol single point of the host alone in the perfect supercell, on a finer mesh, in our DFT code (252 atoms): 38 s on one H200.", "PBEsol single point of the defect in the perfect supercell, on a finer mesh, in our DFT code (252 atoms): 26 s on one H100.", "r²SCAN single point of the defect in the perfect supercell, with a search for lower electronic states, in our DFT code (252 atoms): 35 s on one H100.", "r²SCAN single point of the host alone in the perfect supercell, with a search for lower electronic states, in our DFT code (252 atoms): 1,137 s on 16 vCPUs (AMD EPYC).", "RPBE single point of the defect in the perfect supercell, with a search for lower electronic states, in our DFT code (252 atoms): 22 s on one H100.", "RPBE single point of the host alone in the perfect supercell, with a search for lower electronic states, in our DFT code (252 atoms): 642 s on 16 vCPUs (AMD EPYC)."]}